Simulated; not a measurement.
{"formula": "BeSc6Br10", "space_group": "P-1", "property": "magnetic ground state among collinear orders", "method": {"name": "r²SCAN+rVV10", "program": "dft", "known_error": "On insulators without a U in our tests, it told rightly whether a magnet has a net moment or is an antiferromagnet in 124 of 135, missed measured ordered moments by 0.4 μB on average, and gave an order to 9 of 22 that really have none. Its competing phases and elements may have used any of our builds. Put on one zero, their energies agreed within 0.13 meV per atom in nine of ten, but about one magnetic run in fifty ended in another state."}, "notes": ["The moments are spins alone, and a site's is that within a sphere whose radius is about 0.4 of its atom's shortest bond.", "A label such as Sc1 counts that element's sites, in the structure's order."], "caution": "Some of these results are doubtful; see the notes after them.", "structure": {"cell": {"a": 6.702, "b": 8.489, "c": 8.547, "alpha": 107.52, "beta": 96.95, "gamma": 104.79}, "sites": [["Be", "1a", 0, 0, 0], ["Sc", "2i", 0.0303, 0.7044, 0.9117], ["Sc", "2i", 0.1145, 0.04, 0.7499], ["Sc", "2i", 0.3599, 0.1305, 0.174], ["Br", "2i", 0.0889, 0.3696, 0.8192], ["Br", "2i", 0.2071, 0.7357, 0.647], ["Br", "2i", 0.2664, 0.0894, 0.4632], ["Br", "2i", 0.3557, 0.4541, 0.2725], ["Br", "2i", 0.4543, 0.8163, 0.0907]], "relaxed_in": "r²SCAN+rVV10", "starting_structure": "a guess, made by putting other elements into another crystal's structure, and relaxing or resizing it with learned potentials"}, "values": {"magnetic_order": "antiferromagnetic", "kind_of_order_is_decided_in_this_method": true, "net_moment_μB_per_formula_unit": 0.0, "site_moments_μB": {"Be": [0.07, -0.07], "Sc1": [0.11, -0.11], "Sc2": [0.18, -0.18], "Sc3": [0.18, -0.18]}, "list_of_orders": [{"order": "the ground state's order (spins opposed in all of the Sc3–Sc3 pairs at 4.10 Å, all of the Sc2–Sc2 pairs at 4.15 Å, all of the Sc2–Sc3 pairs at 5.58 Å, none of the Sc3–Sc3 pairs at 6.66 Å and all at 6.70 Å)", "energy_meV_per_magnetic_atom": -7.1}, {"order": "spins opposed in all of the Sc3–Sc3 pairs at 4.10 Å, all of the Sc2–Sc2 pairs at 4.15 Å, all of the Sc2–Sc3 pairs at 5.58 Å, all of the Sc3–Sc3 pairs at 6.66 Å and all at 6.70 Å", "energy_meV_per_magnetic_atom": -5.2}, {"order": "spins opposed in all of the Sc3–Sc3 pairs at 4.10 Å, none of the Sc2–Sc2 pairs at 4.15 Å, none of the Sc2–Sc3 pairs at 5.58 Å, all of the Sc3–Sc3 pairs at 6.66 Å and all at 6.70 Å", "energy_meV_per_magnetic_atom": -3.6}, {"order": "parallel spins", "energy_meV_per_magnetic_atom": 0}]}, "ground_state": {"method": "r²SCAN+rVV10", "program": "dft", "energy_above_hull_meV_per_atom": 8}, "notes_on_the_results": {"notes": ["By their coarse meshes of k-points, the list's energies can be several meV off.", "Spins are parallel out to 3.58 Å, and opposed in all of the Sc3–Sc3 pairs at 4.10 Å and in none of the Sc1–Sc1 pairs at 4.13 Å. The pairs that Br bridges at over 140° are Sc–Br–Sc at 5.58 Å (173 to 174°), half opposed; and Sc–Br–Sc at 5.64 Å (173°), all opposed.", "This is the lowest state found from 33 collinear starts. The list's distances and energies, per Sc, are from rougher runs with fewer k-points, on the structure relaxed from parallel spins. With the full k-points, and relaxed only where that promised a gain, this state lies 7.4 meV per Sc below parallel spins. Relaxing this order promised next to no gain, so its structure is the one to which the parallel start relaxed. The list leaves out further states, from −3.3 up.", "In r²SCAN+rVV10, a gap as narrow as this crystal's is often half the real one, or less."]}}